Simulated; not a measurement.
{"formula": "Au3In2Bi", "space_group": "Cmcm", "property": "Bader charges", "method": {"name": "r²SCAN, with Bader's analysis of the density", "program": "our DFT code", "known_error": "In our tests on over 100 crystals, our DFT code's and VASP's mean charges of an element differed by 0.01 e in the median, and by about 0.3 e at most, in perchlorates, where our DFT code's match a calculation with all the electrons."}, "notes": ["A Bader charge is not an oxidation state: in a salt it's usually smaller, and in an alloy it also counts how the atoms share the space.", "Our own script averages the atoms' charges, and gives any maximum of the density on a bond between two like atoms of a non-metal or metalloid to those atoms.", "Electrons between the atoms, as in an electride, count as an atom's unless the density has a maximum there.", "The values leave out spin–orbit coupling."], "structure": {"cell": {"a": 13.283, "b": 7.593, "c": 5.596}, "sites": [["Au", "4a", 0, 0, 0], ["Au", "8e", 0.3207, 0, 0], ["In", "8g", 0.1629, 0.1704, 0.25], ["Bi", "4c", 0, 0.6626, 0.25]], "relaxed_in": "r²SCAN", "starting_structure": "a guess, made by putting other elements into another crystal's structure, and relaxing or resizing it with learned potentials"}, "values": {"mean_charges_e": {"Au": -0.65, "In": 0.74, "Bi": 0.48}, "mean_basin_volumes_Å3": {"Au": 24.3, "In": 20.6, "Bi": 26.9}}, "ground_state": {"method": "r²SCAN", "program": "our DFT code", "energy_above_hull_meV_per_atom": 4, "magnetic_order": "none"}, "run_times": {"this_property": ["Our DFT code, r²SCAN single point with Bader charges (12 atoms, 336 k-points): 53 s on 16 vCPUs (AMD EPYC)."]}}